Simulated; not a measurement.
{"formula": "Ba3Lu2TcO9", "space_group": "P-3m1", "property": "Bader charges", "method": {"name": "r²SCAN, with Bader's analysis of the density", "program": "our DFT code", "known_error": "In our tests on over 100 crystals, our DFT code's and VASP's mean charges of an element differed by 0.01 e in the median, and by about 0.3 e at most, in perchlorates, where our DFT code's match a calculation with all the electrons."}, "notes": ["Sites are numbered by element in the order of the structure's list, and are given only where an element's atoms differ by 0.05 e or more.", "A Bader charge is not an oxidation state: in a salt it's usually smaller, and in an alloy it also counts how the atoms share the space.", "Our own script averages the atoms' charges, and gives any maximum of the density on a bond between two like atoms of a non-metal or metalloid to those atoms.", "Electrons between the atoms, as in an electride, count as an atom's unless the density has a maximum there.", "The remaining notes are on the crystal's structure and ground state.", "Without a U, r²SCAN can turn an insulating oxide or halide with moments into a metal.", "r²SCAN can give a metal moments that are too large, or that the real one lacks, and can choose the wrong order."], "caution": "The crystal's structure or ground state is in some doubt; see the notes after the results.", "values": {"mean_charges_e": {"Ba": 1.59, "Lu": 2.15, "Tc": 2.54, "O": -1.29}, "charges_of_unlike_sites_e": {"O1": -1.43, "O2": -1.22}, "mean_basin_volumes_Å3": {"Ba": 22.8, "Lu": 11.3, "Tc": 8.9, "O": 13.6}}, "structure": {"cell": {"a": 5.949, "c": 7.256}, "sites": [["Ba", "1a", 0, 0, 0], ["Ba", "2d", "1/3", "2/3", 0.3209], ["Lu", "2d", "1/3", "2/3", 0.8316], ["Tc", "1b", 0, 0, 0.5], ["O", "3e", 0.5, 0, 0], ["O", "6i", 0.1541, 0.8459, 0.6493]], "relaxed_in": "r²SCAN", "starting_structure": "a guess, made by putting other elements into another crystal's structure, and relaxing or resizing it with learned potentials"}, "ground_state": {"method": "r²SCAN", "program": "our DFT code", "energy_above_hull_meV_per_atom": 0, "magnetic_order": "ferromagnetic", "kind_of_order_is_decided_in_this_method": false}, "notes_on_the_results": {"notes": ["The remaining notes are on the crystal's structure and ground state.", "The magnetic order is undecided, since the lowest states are too close to rank with confidence.", "The Tc ions lie on a symmetry axis and, by a rough count from the net moment, may have their d level partly filled. Uniform strains that split it led to no clearly lower state, but no run started from a Jahn–Teller distortion that alternates from ion to ion. So r²SCAN could have missed a gap that needs such a distortion, or an order of the orbitals or charges."]}, "run_times": {"this_property": ["Our DFT code, r²SCAN single point with Bader charges (15 atoms, 486 k-points, spin-polarised): 68 s on 16 vCPUs (Intel Xeon)."]}}